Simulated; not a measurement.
{"formula": "AuGeSb", "space_group": "C2", "property": "plasma frequency and Fermi velocity", "method": {"name": "r²SCAN+rVV10", "program": "The DFT code and BoltzTraP2 26.3.1", "known_error": "In our tests on 28 metals, its plasma frequencies missed the measured ones by 13% in the median and were mostly too high, most of all in the magnets Fe and FeSn, at 1.7 and 2.6 times the measured."}, "notes": ["BoltzTraP2 interpolated the bands from 8797 irreducible k-points. The sums over the Fermi surface are at 300 K, without spin–orbit coupling. The plasma frequency is Drude's, unscreened. All electrons are taken to have one mean free path λ, which isn't calculated. Correlations that make electrons heavier are left out."], "caution": "Some of these results are doubtful; see the notes after them.", "values": {"plasma_frequency_eV": 0.67, "rms_fermi_velocity_1e5_m_per_s": 3.81, "resistivity_times_mean_free_path_1e-16_ohm_m2": 448, "lowest_plasma_frequency_eV": 0.33, "highest_plasma_frequency_eV": 0.83, "resistivity_times_mean_free_path_along_best_axis_1e-16_ohm_m2": 307, "resistivity_times_mean_free_path_along_worst_axis_1e-16_ohm_m2": null}, "structure": {"cell": {"a": 7.519, "b": 6.579, "c": 6.629, "beta": 117.12}, "sites": [["Au", "4c", 0.2473, 0, 0.2657], ["Ge", "4c", 0.1841, 0.8504, 0.5726], ["Sb", "4c", 0.2107, 0.6232, 0.0974]], "relaxed_in": "r²SCAN+rVV10", "starting_structure": "a guess, made by putting other elements into another crystal's structure, and relaxing or resizing it with learned potentials"}, "ground_state": {"method": "r²SCAN+rVV10", "program": "dft", "energy_above_hull_meV_per_atom": 7, "magnetic_order": "none"}, "notes_on_the_results": {"notes": ["The plasma frequency is 0.83 eV at 7° from c, 0.75 along b and 0.33 at 7° from the normal to the bc plane, with a root mean square of 0.67. On their own k-mesh, these sums have 0.029 states per eV and atom at the Fermi level.", "The resistivity times λ is 307 × 10⁻¹⁶ Ω m² at 7° from c, 362 along b and 1500 at 7° from the normal to the bc plane, with a harmonic mean of 448. A product of over 999 isn't given as a value, since it is only rough, and the k-mesh's noise can make it far too low.", "These figures aren't quite converged: between the two densest k-meshes that were used, the lowest, the middle and the highest plasma frequency differ by 0.01, 0.05 and 0.02 eV, and their root mean square by 4%.", "In this method it has few carriers, whose number rests on a slight overlap of the bands, so these figures are only rough.", "The remaining notes are on the crystal's structure and ground state.", "The ground state's bands, in r²SCAN+rVV10, touch or overlap only slightly, and that functional can close a real gap."]}, "run_times": {"this_property": ["r²SCAN+rVV10 single point with band energies, 14 runs (6 atoms, 288 k-points): from 13 s (bands at 140 k-points) to 47 s (bands at 1,759 k-points) on 16 vCPUs (AMD EPYC), summing to 7.5 min.", "BoltzTraP2, band interpolation and Boltzmann transport, 4 runs (6 atoms): from 3 s (3 bands, 140 irreducible k-points) to 42 s (4 bands, 2,952 irreducible k-points) on 4 vCPUs (Intel Xeon), summing to 55 s.", "BoltzTraP2, band interpolation and Boltzmann transport (6 atoms, 3 bands, 8,797 irreducible k-points): 3.0 min on 32 vCPUs (Intel Xeon).", "Together these used 3.6 vCPU-hours."]}}